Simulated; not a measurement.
{"reaction": "BCl3 + SiCl2 → BCl2SiCl3", "what": "Insertion in the gas: SiCl2 inserts into the B–Cl bond.", "about": "One reaction of two uncharged molecules in the gas. The first is a precursor for atomic layer or chemical vapour deposition, a fragment of one or the product of its earlier exchanges, and the other a co-reactant, etchant, by-product or radical that it may meet. Such reactions run where doses overlap, and are only analogues of those on a surface. The reaction was listed by rule, so the same pair may react faster in another way, and its molecules may never have been made. Each is taken as a monomer, though some, such as BH3 and many of Al's, dimerise. Formulas show which atoms are joined, and no multiple bonds.", "method": {"program": "PySCF 2.15.1, in Gaussian basis sets with density fitting. Elements beyond Kr have scalar-relativistic core potentials, and lighter ones no relativity.", "search": "The learned potential OrbMol-v2 searched each molecule's shapes, conformers and spins. It sought the path from random guesses with the bonds half made, and by drawing the free molecules together, and followed each saddle down on both sides. Isomers of one complex are taken to interconvert freely.", "structures": "The lowest few forms of each molecule and the lowest path's saddles were relaxed in ωB97X-D3(BJ), in def2-TZVP with def2-SVP on C and H. So were that path's intermediates, and the reactants' complex and the deepest one where the potential binds them by over 34 kJ/mol, in one whole spin. That functional also gave the harmonic vibrations (by finite differences), the dipoles, the Mayer bond orders and the Hirshfeld charges, whose free atoms are spherical, spin-restricted Hartree–Fock ones.", "energies": "Single points on those structures in def2-TZVPD, with no counterpoise correction. ωB97M-V is the main method, and each molecule has the spin that is lowest in it. Open shells are unrestricted, and so is a singlet saddle, pair's complex or molecule with a partly filled d shell, where ωB97X-D3(BJ) finds that lower. Those states were tested for stability only in that functional, from which the others start. The d⁰ molecules of Cr, Ru and Os were tested too, unless a doubt says otherwise, but are taken as open shells only where all four functionals prefer that by 8 kJ/mol or more, since exact exchange favours it. Other singlet molecules are restricted and untested. r²SCAN has no exact exchange, and usually puts barriers too low. Spin–orbit coupling is left out, but for the levels of free O, OH and halogen atoms, which are from separate first-order PBE0 runs in our DFT code.", "CCSD(T)": "On restricted Hartree–Fock orbitals with a frozen core, in def2-TZVPP, plus MP2's change on going to def2-QZVPP. It isn't extrapolated to a complete basis. Transition metals' outer s and p shells, and the d shells of Ga to Br and In to I, are correlated in these valence bases with no counterpoise correction, which overbinds their saddles and complexes (by up to 26 kJ/mol, or 39%, in a few tests in MP2).", "thermal_terms": "Ideal gases at 1 bar, of rigid rotors with unscaled harmonic vibrations, each in one conformer. The entropy of modes under about 100 cm⁻¹ is damped by Grimme's formula. All the methods share these terms.", "rates": "Transition-state theory from the free reactants over each saddle, with Eckart's tunnelling. That is in series with their meeting, as hard spheres 5 Å across, and with the products' parting, by detailed balance with such a meeting (or for a single product, with its falling apart at kT/h). They're forward rates, in the limit of high pressure, with any complex in a steady state. An error of 10 kJ/mol changes one eightfold at 300 °C. The shared entropies' error can be tenfold too, and isn't in the spread."}, "known_errors": ["Against measurements on small molecules, ωB97M-V missed three of our five marks. Its reaction enthalpies are off by 7 kJ/mol on average (8%) in 27 cases with no transition metal, which passed, and by 20 (24%) in 14 with one, which missed. Its 16 rates of abstraction are off threefold on average, which passed. Its 12 other rates are off twentyfold, and their changes between like cases by 106%, which missed. The worst are its only two of transition metals: Ti(NMe2)4 with NH3 is ten million times too slow, for no known reason, and Fe(CO)4 with H2, which changes spin, 20,000 times too fast. Its 20 activation energies are off by 7 kJ/mol (42%), which missed. In that order CCSD(T), which lacks that Ti case, is off by 6%, 16%, elevenfold, eightfold and 21%. Four more cases have no calculated rate. Nearly all the rates are of silanes and germanes, and none is of Mo, W, Ru, Rh or Ir, nor of an exchange between centres, a silylation, an addition to an oxo or a transfer of O.", "In 47 random cases with a rate, most of them small, a separate search from other random starts gave one over ten times higher in 1 (2%), by 300,000 times, and over ten times lower in 2.", "DFT refines only the potential's lowest saddle for a stage, unless that fails. "], "molecules": {"BCl3": {"spin": "singlet", "reacting_bonds": ["B–Cl 1.74 Å, order 1.33"], "charges_e": ["B +0.16"], "dipole_D": 0.0, "symmetry_number": 6}, "SiCl2": {"spin": "singlet", "dipole_D": 0.89, "symmetry_number": 2}, "BCl2SiCl3": {"spin": "singlet", "reacting_bonds": ["B–Si 2.01 Å, order 0.90", "Si–Cl 2.03 Å, order 1.21"], "charges_e": ["B +0.06", "Si +0.27"], "dipole_D": 0.88, "symmetry_number": 2}}, "the_parted_bond_in_the_product": "B–Cl 3.29 Å, order 0.03", "reaction_enthalpy_at_298_K_kJ_mol": {"ωB97M-V": -134.1, "PW6B95-D3(BJ)": -139.6, "PBE0-D3(BJ)": -154.7, "r²SCAN-D4": -156.8, "CCSD(T)": -145.2, "range": "22.7 kJ/mol, 16% of their mean size", "signs": "agree"}, "of_which_zero_point_kJ_mol": 6.0, "reaction_entropy_at_298_K_J_mol_K": -157.7, "ωB97M-V_reaction_free_energy_at_1_bar_kJ_mol": {"100 °C": -74.4, "200 °C": -57.6, "300 °C": -40.8, "400 °C": -24.1}, "paths": [{"whole_spin": "singlet", "tries": 192, "path": "The lowest found. A lower one may exist.", "stages": [{"saddle_between": "the reactants' complex and the product, by descents in DFT", "imaginary_mode_cm-1": "165i", "enthalpy_over_the_free_reactants_at_298_K_kJ_mol": {"ωB97M-V": 5.3, "PW6B95-D3(BJ)": -0.1, "PBE0-D3(BJ)": -9.0, "r²SCAN-D4": -6.9, "CCSD(T)": 9.2, "range": "18.2 kJ/mol, of values near zero", "signs": "differ"}, "of_which_zero_point_kJ_mol": 1.0, "entropy_at_298_K_J_mol_K": -152.3, "parting": ["B–Cl 1.78 Å, order 1.18"], "forming": ["B–Si 2.65 Å, order 0.23", "Si–Cl 2.89 Å, order 0.18"], "charge_on_the_first_reactants_atoms_e": -0.01, "structure_Å": "Cl 0.00 0.00 0.00; B 0.74 -0.45 -1.51; Cl 1.30 -2.08 -1.78; Cl 1.34 0.84 -2.58; Cl -2.23 1.59 -3.33; Si -1.26 -0.22 -3.24; Cl -0.85 -0.63 -5.22"}]}], "rates": {"°C": [100, 200, 300, 400], "log10_rate_constant_cm3_per_molecule_and_s": {"ωB97M-V": [-15.2, -15.0, -14.9, -14.7], "PW6B95-D3(BJ)": [-14.5, -14.4, -14.4, -14.3], "PBE0-D3(BJ)": [-13.3, -13.5, -13.6, -13.6], "r²SCAN-D4": [-13.5, -13.7, -13.8, -13.8], "CCSD(T)": [-15.8, -15.5, -15.2, -15.0], "range": [2.5, 2.0, 1.6, 1.4]}, "ωB97M-V_log10_chance_per_collision": [-5.7, -5.6, -5.4, -5.3], "ωB97M-V_limited_at_300_°C_by": "a saddle", "ωB97M-V_tunnelling_factor_at_the_highest_saddle": [1.0, 1.0, 1.0, 1.0]}, "doubts": ["A single product has to lose its energy in collisions, so at a reactor's low pressure the rate can be far lower, or the product may fall apart in another way."], "run_times": ["search over shapes, conformers and spins, with the learned potential OrbMol-v2, 3 runs (3 to 7 atoms): 10 to 19 s each on 4 vCPUs (AMD EPYC).", "ωB97X-D3(BJ) relaxations and vibrations, and single points in four functionals, in PySCF, 2 runs (3 to 4 atoms): 66 to 74 s each on 4 vCPUs (AMD EPYC).", "ωB97X-D3(BJ) relaxations and vibrations, and single points in four functionals, in PySCF (7 atoms): 466 s on 8 vCPUs (AMD EPYC).", "search for a reaction's path, with the learned potential OrbMol-v2, 2 runs (7 atoms): 101 to 128 s each on 16 vCPUs (AMD EPYC, Intel Xeon).", "ωB97X-D3(BJ) saddle search and vibrations, and single points in four functionals, in PySCF (7 atoms): 1,019 s on 8 vCPUs (AMD EPYC).", "CCSD(T) in a triple-zeta basis, and MP2 in that and a quadruple-zeta one, in PySCF, 2 runs (7 atoms): 585 to 810 s each on 16 vCPUs (AMD EPYC, Intel Xeon).", "CCSD(T) in a triple-zeta basis, and MP2 in that and a quadruple-zeta one, in PySCF, 2 runs (3 to 4 atoms): 32 to 63 s each on 4 vCPUs (AMD EPYC)."]}